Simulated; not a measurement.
{"material": "P2₁/m NbSe₃(001) on I-42d ZnSnAs₂(110)", "family": "metals on semiconductors and insulators", "design": {"substrate": "ZnSnAs2", "film": "NbSe3", "fit": 1}, "method": "One abrupt interface between two stoichiometric slabs in vacuum, at 0 K, with the film strained to the substrate. Indices are on the axes of each space group's standard setting. Each crystal was relaxed beforehand in r²SCAN+rVV10 in VASP. The learned potential PET-MAD ranked its faces and endings, and with D3 chose the arrangement, and but for magnetic metals and some other magnets set the film's thinning and inner displacements and each slab's far face, which DFT holds as they are. r²SCAN+rVV10 in our DFT code (PAW, 480 eV, dipole correction) relaxed up to 6 Å on each side of the interface, and the same atoms of each slab alone, for up to three pairs of endings. The values are those of the pair whose joined cell has the lowest energy in that DFT, once their unlike far faces are allowed for. The joined cells have the same atoms, and what one far face costs more than another is taken from single points of the same method, on slabs as wide as one repeat of the ending, which have those far faces, as the potential relaxed them, under the same top. Band edges are those of the unstrained bulk crystals in HSE06, plus any spin–orbit shift, lined up by the atoms' potentials in each slab's middle, and followed to the interface along any field there. The spin–orbit shifts of ZnSnAs₂ are from r²SCAN in VASP.", "check_against_measurements": {"summary": "The barriers were compared with published measurements on 249 pairs, whatever face was measured and with a pair's two barriers related by its measured gap, and were 0.45 eV off for electrons and 0.53 for holes (root mean square), with the largest misses on wide gaps. Their differences between two substrates under one metal beat predicting none, though for electrons only narrowly without the gaps of over 5 eV, but those between two metals on one substrate didn't: they were 0.44 eV off against 0.38, though 70% of those measured at 0.2 eV or more had the right sign. The works were compared with those of 62 pairs, mostly from liquid drops on ceramics or glass and then raised by 28% (the median by which the solid metals' calculated surface energies exceed their liquids' measured surface tensions), and were 0.76 J/m² too high on average, most of all on nitrides, SiC and diamond, and their differences were worse than predicting none (1.04 against 0.54 J/m²). The dipole is unchecked. Where two metals' barriers were calculated to differ by 0.65 eV or more, the measured difference was typically a third of that, so a ranking of metals is the calculation's, and may not hold in real contacts. The 25 electron barriers that were calculated at 0.6 eV or less, with 1.5 eV or more for holes, were 0.5 eV too low on average. About a fifth of the library was added after this comparison: most of its magnets, ordered alloys and semimetals, every crystal of over 24 atoms, and those with Pr, Nd or a noble gas. Eleven electron barriers with those metals, seven of them Cr's, were then 0.77 eV off, or 0.43 without Cr on BN, which was 2.2 eV too low. Three more were stopped unfinished.", "properties": {"electron barrier": {"bar": "missed, with an error in a change of substrate of 0.63 eV, against a bar of 0.40 and 1.31 for predicting no change", "least_change_taken_as_resolved": "0.65 eV"}, "hole barrier": {"bar": "missed, with an error in a change of substrate of 0.80 eV, against a bar of 0.40 and 1.71 for predicting no change", "least_change_taken_as_resolved": "0.8 eV"}}, "failed": {"a barrier's change between two metals on one substrate": "an error of 0.44 eV, against a bar of 0.40 and 0.38 for predicting no change", "work of separation": "an error in a change of 1.04 J/m², against a bar of 0.45 and 0.54 for predicting no change"}}, "known_limit": "Against measurements of liquid metals on crystals with a gap, this method's works of separation did worse than predicting no change. They are those of ideal, clean faces, and can be many times the measured ones, above all on diamond, SiC and nitrides. Our DFT code often warns that a k-mesh, which is shifted off Γ, lacks the crystal's symmetry. For 107 bulk crystals with that warning, the HSE06 gaps were within 0.1 eV of VASP's. Its effect on the slabs is untested.", "warnings": ["Nothing tests how far the two crystals would react in time, or whether this interface could be grown. Other faces, endings or oxygen contents can give very different values."], "caution": "Some of these results are doubtful; see the notes after them.", "substrate": {"formula": "ZnSnAs2", "space_group": "I-42d", "lattice_lengths_A": [5.851, 5.851, 11.709], "face": "(110)", "cells_in_the_ending": 1, "outer_planes_before_relaxing": "ZnSnAs₂, ZnSnAs₂ at 2.2 Å", "on_the_relaxed_bare_face": "each element's outermost atom lies at a depth of 0.0 Å for As, 0.7 Å for Sn and 0.8 Å for Zn", "hse06_gap_eV": 0.64, "r2scan_rvv10_gap_without_spin_orbit_coupling_eV": 0.35, "spin_orbit_coupling_included": true, "bare_ionisation_energy_eV": 5.12, "bare_electron_affinity_eV": 4.48}, "film": {"formula": "NbSe3", "space_group": "P2_1/m", "lattice_lengths_A": [10.082, 3.496, 15.575], "face": "(001)", "cells_in_the_ending": 1, "outer_planes_before_relaxing": "Se, Se₂ at 0.5 Å, Nb at 1.0 Å, Nb at 2.3 Å", "on_the_relaxed_bare_face": "each element's outermost atom lies at a depth of 0.0 Å for Se and 1.4 Å for Nb", "note": "The lattice lengths are the unstrained crystal's, and the bare levels the strained film's.", "bare_work_function_eV": 5.28}, "fit": "4 cells of NbSe₃(001) on 3 of ZnSnAs₂(110), with [010] along [1-11], in 145.3 Å² and 228 atoms; the film is strained by +2.5% and +0.5% in the plane and −0.4% along its normal", "values": {"electron_barrier_eV": 0.26, "hole_barrier_eV": 0.38, "work_of_separation_J_per_m2": 0.4, "shortest_distance_across_A": 2.46, "interface_dipole_eV": 0.54}, "standard_errors": {"electron_barrier_eV": 0.2, "hole_barrier_eV": 0.2, "interface_dipole_eV": 0.2}, "definitions": {"electron_barrier_eV": "The substrate's conduction edge less the Fermi level.", "hole_barrier_eV": "The Fermi level less the substrate's valence edge.", "work_of_separation_J_per_m2": "The energy to part the interface into two relaxed slabs, with the film still strained.", "shortest_distance_across_A": "The shortest distance between an atom of the substrate and one of the film.", "interface_dipole_eV": "How far joining raises the film's levels against the substrate's, from where a common vacuum level puts them.", "standard_errors": "Rough allowances for tied endings, a field in a slab, charge in r²SCAN's bands or a semimetal's gap on the k-mesh. They aren't statistical, and leave out the method's own error."}, "search": ["the learned potential PET-MAD, with D3's dispersion, relaxed 32 placings of 2 pairs of endings, and has a work of separation of 0.52 J/m² for this one", "ZnSnAs₂ ends, before relaxing and in one cell of its face, in ZnSnAs₂, ZnSnAs₂ at 2.2 Å", "NbSe₃ ends, before relaxing and in one cell of its face, in Se, Se₂ at 0.5 Å, Nb at 1.0 Å, Nb at 2.3 Å"], "other_endings": ["in the same DFT with NbSe₃ ending in Se₃, Nb at 0.8 Å, Nb at 2.0 Å, Se₃ at 2.6 Å, which ranks 0.13 J/m² behind: electron barrier 0.28 eV, hole barrier 0.36 eV, dipole −0.08 eV and work of separation 0.46 J/m², with a bare work function of 4.68 eV for NbSe₃ and Se–As nearest across (its joined cell's furthest atom, of Se, moved 1.26 Å; less sure, for a rearranged joined cell and a rearranged bare slab)"], "bonding": "shortest distance across 2.46 Å (Se–As, the film's atom first); contacts within 1.17 times their covalent radii and 0.7 Å of both atoms' shortest: Se–As 1.4 per nm² at 2.46–2.47 Å, Se–Zn 0.7 per nm² at 2.56 Å, Se–Sn 1.4 per nm² at 2.69–2.86 Å", "structure": {"cell_A": [[7.169, 0.0, 0.0], [-0.013, 20.272, 0.0], [0.0, 0.0, 50.4]], "symbols": "As Zn Sn As As Zn Sn As As Zn Sn As As Zn Sn As As Zn Sn As As Zn Sn As As Zn Sn As As Zn Sn As As Zn Sn As As Zn Sn As As Zn Sn As As Zn Sn As As Zn Sn As As Zn Sn As As Zn Sn As As Zn Sn As As Zn Sn As As Zn Sn As As Zn Sn As As Zn Sn As As Zn Sn As As Zn Sn As As Zn Sn As As Zn Sn As As Zn Sn As As Zn Sn As As Zn Sn As As Zn Sn As As Zn Sn As As Zn Sn As As Zn Sn As As Zn Sn As As Zn Sn As Se Se Se Nb Nb Se Se Se Se Se Se Nb Nb Se Se Se Se Se Se Nb Nb Se Se Se Se Se Se Nb Nb Se Se Se Se Se Se Nb Nb Se Se Se Se Se Se Nb Nb Se Se Se Se Se Se Nb Nb Se Se Se Se Se Se Nb Nb Se Se Se Se Se Se Nb Nb Se Se Se Se Se Se Nb Nb Se Se Se Se Se Se Nb Nb Se Se Se Se Se Se Nb Nb Se Se Se", "substrate_atoms": 132, "positions_from_the_learned_potential_A": [[4.86, 4.08, 7.14], [2.67, 3.09, 7.81], [0.36, 20.1, 7.77], [2.6, 0.79, 7.09], [1.25, 4.32, 9.32], [3.51, 0.04, 9.27], [5.98, 3.35, 9.4], [5.87, 0.74, 9.53], [2.34, 0.76, 11.36], [-0.0, 20.26, 11.5], [2.39, 3.39, 11.48], [4.85, 4.29, 11.59], [6.03, 0.92, 13.45], [5.97, 3.38, 13.54], [3.58, 0.0, 13.54], [1.14, 4.14, 13.64], [4.72, 4.14, 15.52], [2.39, 3.38, 15.61], [-0.0, 0.0, 15.61], [2.45, 0.92, 15.71], [1.25, 4.3, 17.58], [3.58, -0.0, 17.68], [5.97, 3.38, 17.68], [5.92, 0.77, 17.78], [2.33, 0.77, 19.65], [-0.0, 0.0, 19.75], [2.39, 3.38, 19.75], [4.83, 4.3, 19.85], [6.03, 0.92, 21.72], [5.97, 3.38, 21.82], [3.58, 0.0, 21.82], [1.14, 4.14, 21.92], [4.72, 4.14, 23.75], [2.4, 3.38, 23.85], [-0.01, 20.27, 23.89], [2.45, 0.93, 23.99], [1.22, 4.36, 25.78], [1.2, 6.78, 25.98], [5.96, 3.39, 25.92], [5.91, 0.76, 26.07], [2.57, 0.76, 28.2], [0.33, 0.1, 27.79], [2.67, 3.19, 27.57], [4.95, 4.24, 28.15], [2.46, 10.83, 7.14], [0.28, 9.85, 7.81], [5.15, 6.59, 7.77], [0.21, 7.55, 7.09], [6.02, 11.08, 9.32], [1.11, 6.8, 9.27], [3.59, 10.11, 9.4], [3.48, 7.49, 9.53], [7.12, 7.52, 11.36], [4.78, 6.75, 11.5], [0.0, 10.14, 11.48], [2.46, 11.05, 11.59], [3.64, 7.68, 13.45], [3.58, 10.14, 13.54], [1.19, 6.76, 13.54], [5.91, 10.9, 13.64], [2.33, 10.9, 15.52], [-0.01, 10.14, 15.61], [4.77, 6.76, 15.61], [0.05, 7.68, 15.71], [6.02, 11.06, 17.58], [1.19, 6.76, 17.68], [3.58, 10.14, 17.68], [3.52, 7.52, 17.78], [7.11, 7.52, 19.65], [4.77, 6.76, 19.75], [-0.01, 10.14, 19.75], [2.44, 11.06, 19.85], [3.64, 7.68, 21.72], [3.58, 10.14, 21.82], [1.19, 6.76, 21.82], [5.91, 10.9, 21.92], [2.33, 10.91, 23.75], [0.0, 10.14, 23.9], [4.77, 6.75, 23.88], [0.04, 7.69, 24.0], [6.07, 11.04, 25.92], [5.89, 13.5, 25.99], [3.6, 10.18, 25.93], [3.49, 7.56, 26.01], [7.07, 7.51, 27.94], [4.76, 6.68, 27.84], [0.21, 10.12, 28.04], [2.62, 11.03, 28.17], [0.07, 17.59, 7.14], [5.05, 16.6, 7.81], [2.76, 13.34, 7.77], [4.98, 14.3, 7.09], [3.63, 17.84, 9.32], [5.89, 13.56, 9.27], [1.2, 16.86, 9.4], [1.08, 14.25, 9.53], [4.73, 14.28, 11.36], [2.39, 13.5, 11.5], [4.78, 16.9, 11.48], [0.06, 17.81, 11.59], [1.24, 14.44, 13.45], [1.18, 16.89, 13.54], [5.97, 13.51, 13.54], [3.52, 17.66, 13.64], [7.1, 17.66, 15.52], [4.77, 16.89, 15.61], [2.38, 13.51, 15.61], [4.83, 14.44, 15.71], [3.63, 17.82, 17.58], [5.97, 13.51, 17.68], [1.18, 16.89, 17.68], [1.13, 14.28, 17.78], [4.71, 14.28, 19.65], [2.38, 13.51, 19.75], [4.77, 16.89, 19.75], [0.05, 17.82, 19.85], [1.24, 14.44, 21.72], [1.18, 16.89, 21.82], [5.97, 13.51, 21.82], [3.52, 17.66, 21.92], [7.08, 17.65, 23.79], [4.74, 16.89, 23.89], [2.39, 13.52, 23.88], [4.84, 14.44, 23.99], [3.57, 17.88, 25.84], [3.52, 0.07, 26.04], [1.18, 16.85, 25.93], [1.08, 14.25, 26.04], [4.94, 14.14, 28.1], [2.76, 13.39, 27.53], [4.69, 16.64, 27.84], [7.06, 17.9, 28.03], [2.19, 13.53, 43.31], [0.39, 16.46, 43.06], [2.18, 20.26, 43.11], [0.4, 1.74, 42.31], [2.19, 15.46, 41.34], [0.39, 17.41, 40.93], [2.2, 0.65, 40.68], [0.4, 13.75, 40.45], [2.19, 15.63, 38.63], [2.19, 1.93, 38.22], [0.39, 19.39, 38.08], [0.4, 13.94, 37.6], [2.18, 20.23, 36.32], [2.19, 14.78, 35.84], [0.39, 18.3, 35.86], [0.4, 1.77, 35.56], [2.19, 20.22, 33.59], [2.18, 13.83, 33.26], [0.42, 17.18, 33.31], [0.41, 1.75, 32.81], [2.18, 18.25, 31.71], [2.22, 2.62, 31.05], [0.37, 20.04, 30.9], [0.4, 16.88, 30.22], [2.19, 3.39, 43.31], [0.4, 6.32, 43.06], [2.18, 10.12, 43.11], [0.39, 11.88, 42.31], [2.19, 5.33, 41.34], [0.4, 7.27, 40.93], [2.19, 10.79, 40.68], [0.4, 3.62, 40.45], [2.19, 5.49, 38.63], [2.19, 12.07, 38.22], [0.4, 9.25, 38.08], [0.4, 3.81, 37.6], [2.19, 10.1, 36.32], [2.19, 4.64, 35.84], [0.4, 8.16, 35.86], [0.4, 11.91, 35.56], [2.19, 10.09, 33.57], [2.2, 3.68, 33.24], [0.41, 7.09, 33.25], [0.37, 11.9, 32.82], [2.26, 8.1, 31.68], [2.19, 12.76, 31.06], [0.35, 9.89, 30.92], [0.38, 6.74, 30.23], [5.77, 13.53, 43.31], [3.98, 16.46, 43.06], [5.76, 20.26, 43.11], [3.98, 1.74, 42.31], [5.77, 15.46, 41.34], [3.98, 17.41, 40.93], [5.78, 0.65, 40.68], [3.98, 13.75, 40.45], [5.77, 15.63, 38.63], [5.78, 1.93, 38.22], [3.98, 19.39, 38.08], [3.98, 13.94, 37.6], [5.77, 20.23, 36.32], [5.77, 14.78, 35.84], [3.97, 18.3, 35.86], [3.99, 1.77, 35.56], [5.78, 20.21, 33.61], [5.77, 13.84, 33.29], [3.97, 17.27, 33.38], [4.0, 1.74, 32.81], [5.79, 18.21, 31.74], [5.8, 2.59, 31.06], [4.01, 20.01, 30.95], [3.97, 16.82, 30.41], [5.78, 3.39, 43.31], [3.98, 6.32, 43.06], [5.77, 10.12, 43.11], [3.98, 11.88, 42.31], [5.78, 5.33, 41.34], [3.98, 7.27, 40.93], [5.77, 10.79, 40.68], [3.99, 3.62, 40.45], [5.78, 5.49, 38.63], [5.77, 12.07, 38.22], [3.98, 9.25, 38.08], [3.99, 3.81, 37.6], [5.77, 10.1, 36.32], [5.78, 4.64, 35.84], [3.98, 8.16, 35.86], [3.98, 11.91, 35.56], [5.77, 10.07, 33.6], [5.79, 3.68, 33.26], [3.95, 7.1, 33.38], [4.0, 11.9, 32.82], [5.68, 8.06, 31.71], [5.78, 12.76, 31.07], [4.01, 9.92, 30.95], [3.95, 6.8, 30.22]], "relaxed_positions_A": [[4.86, 4.08, 7.14], [2.67, 3.09, 7.81], [0.36, 20.1, 7.77], [2.6, 0.79, 7.09], [1.25, 4.32, 9.32], [3.51, 0.04, 9.27], [5.98, 3.35, 9.4], [5.87, 0.74, 9.53], [2.34, 0.76, 11.36], [-0.0, 20.26, 11.5], [2.39, 3.39, 11.48], [4.85, 4.29, 11.59], [6.03, 0.92, 13.45], [5.97, 3.38, 13.54], [3.58, 0.0, 13.54], [1.14, 4.14, 13.64], [4.72, 4.14, 15.52], [2.39, 3.38, 15.61], [0.0, 0.0, 15.61], [2.45, 0.92, 15.71], [1.25, 4.3, 17.58], [3.58, 0.0, 17.68], [5.97, 3.38, 17.68], [5.92, 0.77, 17.78], [2.33, 0.77, 19.65], [0.0, 0.0, 19.75], [2.39, 3.38, 19.75], [4.83, 4.3, 19.85], [6.03, 0.92, 21.72], [5.97, 3.38, 21.82], [3.58, 0.0, 21.82], [1.14, 4.14, 21.92], [4.73, 4.14, 23.77], [2.4, 3.39, 23.87], [-0.0, 20.27, 23.89], [2.46, 0.93, 23.99], [1.22, 4.39, 25.82], [1.18, 6.84, 26.01], [5.98, 3.37, 25.93], [5.94, 0.75, 26.09], [2.64, 0.73, 28.18], [0.38, 0.07, 27.81], [2.69, 3.18, 27.56], [4.95, 4.24, 28.15], [2.46, 10.83, 7.14], [0.28, 9.85, 7.81], [5.15, 6.59, 7.77], [0.21, 7.55, 7.09], [6.02, 11.08, 9.32], [1.11, 6.8, 9.27], [3.59, 10.11, 9.4], [3.48, 7.49, 9.53], [7.12, 7.52, 11.36], [4.78, 6.75, 11.5], [0.0, 10.14, 11.48], [2.46, 11.05, 11.59], [3.64, 7.68, 13.45], [3.58, 10.14, 13.54], [1.19, 6.76, 13.54], [5.91, 10.9, 13.64], [2.33, 10.9, 15.52], [-0.01, 10.14, 15.61], [4.77, 6.76, 15.61], [0.05, 7.68, 15.71], [6.02, 11.06, 17.58], [1.19, 6.76, 17.68], [3.58, 10.14, 17.68], [3.52, 7.52, 17.78], [7.11, 7.52, 19.65], [4.77, 6.76, 19.75], [-0.01, 10.14, 19.75], [2.44, 11.06, 19.85], [3.64, 7.68, 21.72], [3.58, 10.14, 21.82], [1.19, 6.76, 21.82], [5.91, 10.9, 21.92], [2.34, 10.91, 23.76], [0.02, 10.14, 23.87], [4.76, 6.76, 23.89], [0.04, 7.68, 24.0], [6.05, 11.04, 25.83], [5.89, 13.48, 25.98], [3.59, 10.19, 25.94], [3.49, 7.57, 26.02], [7.03, 7.67, 27.91], [4.78, 6.69, 27.85], [0.07, 10.33, 28.13], [2.62, 11.01, 28.19], [0.07, 17.59, 7.14], [5.05, 16.6, 7.81], [2.76, 13.34, 7.77], [4.98, 14.3, 7.09], [3.63, 17.84, 9.32], [5.89, 13.56, 9.27], [1.2, 16.86, 9.4], [1.08, 14.25, 9.53], [4.73, 14.28, 11.36], [2.39, 13.5, 11.5], [4.78, 16.9, 11.48], [0.06, 17.81, 11.59], [1.24, 14.44, 13.45], [1.18, 16.89, 13.54], [5.97, 13.51, 13.54], [3.52, 17.66, 13.64], [7.1, 17.66, 15.52], [4.77, 16.89, 15.61], [2.38, 13.51, 15.61], [4.83, 14.44, 15.71], [3.63, 17.82, 17.58], [5.97, 13.51, 17.68], [1.18, 16.89, 17.68], [1.13, 14.28, 17.78], [4.71, 14.28, 19.65], [2.38, 13.51, 19.75], [4.77, 16.89, 19.75], [0.05, 17.82, 19.85], [1.24, 14.44, 21.72], [1.18, 16.89, 21.82], [5.97, 13.51, 21.82], [3.52, 17.66, 21.92], [7.09, 17.66, 23.8], [4.76, 16.88, 23.88], [2.38, 13.52, 23.88], [4.84, 14.43, 23.98], [3.59, 17.87, 25.84], [3.56, 0.06, 26.01], [1.2, 16.82, 25.93], [1.11, 14.22, 26.07], [5.0, 14.12, 28.14], [2.82, 13.35, 27.57], [4.71, 16.62, 27.83], [7.05, 17.89, 28.0], [2.19, 13.51, 43.3], [0.4, 16.44, 43.05], [2.18, 20.24, 43.1], [0.4, 1.72, 42.3], [2.19, 15.44, 41.34], [0.39, 17.39, 40.92], [2.2, 0.63, 40.68], [0.4, 13.73, 40.45], [2.19, 15.61, 38.62], [2.2, 1.92, 38.22], [0.4, 19.37, 38.08], [0.4, 13.92, 37.59], [2.18, 20.21, 36.31], [2.19, 14.76, 35.83], [0.39, 18.28, 35.85], [0.41, 1.75, 35.55], [2.19, 20.21, 33.58], [2.19, 13.81, 33.23], [0.39, 17.23, 33.27], [0.4, 1.75, 32.78], [2.18, 18.25, 31.68], [2.21, 2.62, 31.01], [0.37, 20.06, 30.86], [0.42, 16.87, 30.18], [2.2, 3.38, 43.3], [0.4, 6.31, 43.05], [2.19, 10.1, 43.1], [0.4, 11.86, 42.3], [2.2, 5.31, 41.34], [0.4, 7.25, 40.92], [2.19, 10.77, 40.68], [0.41, 3.6, 40.45], [2.2, 5.47, 38.62], [2.19, 12.05, 38.22], [0.4, 9.24, 38.08], [0.4, 3.79, 37.59], [2.19, 10.08, 36.31], [2.19, 4.62, 35.83], [0.4, 8.14, 35.85], [0.4, 11.89, 35.55], [2.2, 10.07, 33.57], [2.2, 3.68, 33.23], [0.41, 7.1, 33.27], [0.39, 11.89, 32.79], [2.21, 8.07, 31.67], [2.2, 12.73, 31.02], [0.38, 9.87, 30.94], [0.4, 6.74, 30.12], [5.77, 13.51, 43.3], [3.98, 16.44, 43.05], [5.77, 20.24, 43.1], [3.99, 1.72, 42.3], [5.77, 15.44, 41.34], [3.98, 17.39, 40.92], [5.78, 0.63, 40.68], [3.99, 13.73, 40.45], [5.77, 15.61, 38.62], [5.78, 1.92, 38.22], [3.98, 19.37, 38.08], [3.98, 13.92, 37.59], [5.77, 20.21, 36.31], [5.77, 14.76, 35.83], [3.98, 18.28, 35.85], [3.99, 1.75, 35.55], [5.77, 20.21, 33.59], [5.78, 13.82, 33.26], [3.97, 17.24, 33.35], [4.0, 1.75, 32.77], [5.76, 18.21, 31.68], [5.8, 2.59, 31.02], [4.01, 19.99, 30.91], [3.96, 16.74, 30.4], [5.78, 3.38, 43.3], [3.99, 6.31, 43.05], [5.77, 10.1, 43.1], [3.98, 11.86, 42.3], [5.78, 5.31, 41.34], [3.98, 7.25, 40.92], [5.78, 10.77, 40.68], [3.99, 3.6, 40.45], [5.78, 5.47, 38.62], [5.78, 12.05, 38.22], [3.99, 9.24, 38.08], [3.99, 3.79, 37.59], [5.78, 10.08, 36.31], [5.78, 4.62, 35.83], [3.98, 8.14, 35.85], [3.98, 11.89, 35.55], [5.77, 10.06, 33.6], [5.78, 3.69, 33.24], [3.97, 7.1, 33.37], [4.01, 11.88, 32.79], [5.75, 8.02, 31.68], [5.79, 12.71, 31.02], [4.03, 9.88, 30.92], [3.98, 6.71, 30.28]], "largest_force_eV_per_A": 0.076}, "notes_on_the_results": {"warnings": ["The Fermi level has reached r²SCAN's own conduction band, whose carriers hold it back, so the barriers are less sure. The edges are read just behind the relaxed atoms.", "The comparison with measurements ranked the pairs of endings by their works of separation less the learned potential's costs of cutting their faces, and wasn't repeated with this ranking."]}, "run_times": ["structure search with the learned potential PET-MAD and D3 (228 atoms): 348 s on 16 vCPUs (AMD EPYC).", "r²SCAN+rVV10 potentials and edges of a bulk crystal in our DFT code (8 atoms): 6 s on 16 vCPUs (AMD EPYC).", "HSE06 band edges of a bulk crystal in our DFT code (8 atoms): 9 s on 16 vCPUs (AMD EPYC).", "r²SCAN+rVV10 relaxation of a slab in our DFT code, 5 runs (96 to 228 atoms): 129 to 1,871 s each on 16 vCPUs (Intel Xeon).", "r²SCAN+rVV10 single point of a slab in our DFT code, 2 runs (228 atoms): 653 to 1,253 s each on 60 vCPUs (Intel Xeon).", "r²SCAN+rVV10 single point of a slab in our DFT code, 3 runs (96 to 132 atoms): 208 to 616 s each on 16 vCPUs (Intel Xeon).", "r²SCAN+rVV10 single points of two or three slabs that differ in their far faces, for the ranking, in our DFT code (24 to 48 atoms): 127 s on 16 vCPUs (Intel Xeon).", "HSE06 band edges of ZnSnAs₂, at listed points and over the zone, in our DFT code (8 atoms): 11 s on 16 vCPUs (Intel Xeon)."]}